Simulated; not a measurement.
{"property": "segregation of a dopant, solute or vacancy to a planar fault", "host": "Mo", "host_structure": "bcc", "fault": "top of the slip by 1/2[1 -1 1] on (1 1 0)", "guest": "Mn on a site of Mo", "series": ["Guests on sites of Mo at the top of the slip by 1/2[1 -1 1] on (1 1 0) in bcc Mo"], "definition": "A segregation energy is that of the cell with the guest at a site, less that with it at the reference, 10.1 Å from the fault's middle. A negative one means that the fault binds the guest. The crystal has slipped by 0.50 of the vector, where its energy is highest, so a negative one lowers the barrier to slip.", "method": "r²SCAN in our DFT code, with plane waves and PAW, in a fixed periodic cell of 120 sites, in which the faults lie 22 Å apart and the guest 8.9 Å from its images. The learned potential PET-MAD, which knows no charge, relaxed 15 starts, with the guest or its neighbours pushed off each site. r²SCAN relaxed every atom, from each ideal site, keeping each start's symmetry, with each atomic plane's centre held sideways. The plane waves faded out smoothly about a cutoff of 480 eV, with Gaussian smearing of 0.2 eV, and energies are taken to zero width. It was relaxed on 4×3×1 k-points, and its energy is on 7×6×2 (generalised). Our DFT code's search for lower electronic states ran on each final structure, on the coarser mesh, and included magnetic ones. PBEsol and RPBE repeated the main sites as single points on r²SCAN's structures, at 360 and 360 eV. The structures were scaled by 0.993 for PBEsol and 1.008 for RPBE, which brings the pure host to that functional's own volume. There is no spin–orbit coupling, and no vibration or temperature. Neighbours are listed out to 3.33 Å, or to 1.22 times the nearest one's distance if that is more.", "known_errors": "These segregation energies haven't been checked against measurements. Wider or longer cells, or denser k-meshes, moved the energies of ten substitutional solutes in nonmagnetic elemental metals by 0.005 eV (5%) on average, and at most by 0.02. Larger cells weren't tried in compounds. A search with three times the starts and no symmetry changed one of 13 cases drawn at random, none of them an interstitial, by over 0.01 eV. That was Ni in TiN, by 0.06, which can leave its site in several directions. A metal's expansion is an estimate, corrected by the finer mesh's stress and a guessed stiffness, and can differ by 0.05 Å from its relaxed structure's.", "doubts": ["Some of these results are doubtful; see the notes after them."], "segregation_energy_on_the_site_nearest_the_fault's_middle_eV": {"r2SCAN": -0.391, "PBEsol": -0.326, "RPBE": -0.334}, "agreement": "The methods agree on the sign. They span 0.065, or 19% of their mean size.", "sites": [{"height_ang": -1.21, "segregation_energy_eV": {"r2SCAN": -0.391, "PBEsol": -0.326, "RPBE": -0.334}, "r2SCAN": {"without_the_guest": {"neighbours_ang": "2 Mo at 2.723, 4 Mo at 2.729, 2 Mo at 2.787, 2 Mo at 3.145, 2 Mo at 3.151", "bader_charge_e": -0.01}, "neighbours_ang": "2 Mo at 2.704, 1 Mo at 2.737, 1 Mo at 2.743, 2 Mo at 2.763, 2 Mo at 2.766, 2 Mo at 3.085, 2 Mo at 3.099", "move_off_the_site_ang": 0.04, "bader_charge_e": 0.22, "moment_muB": 3.4, "segregation_on_the_coarser_mesh_eV": -0.404}}, {"height_ang": -3.44, "segregation_energy_eV": {"r2SCAN": 0.004, "PBEsol": -0.025, "RPBE": -0.007}, "r2SCAN": {"without_the_guest": {"neighbours_ang": "4 Mo at 2.723, 4 Mo at 2.729, 4 Mo at 3.146, 2 Mo at 3.151", "bader_charge_e": 0.0}, "neighbours_ang": "2 Mo at 2.734, 2 Mo at 2.742, 2 Mo at 2.748, 2 Mo at 2.752, 2 Mo at 3.088, 2 Mo at 3.107, 2 Mo at 3.123", "move_off_the_site_ang": 0.01, "bader_charge_e": 0.24, "moment_muB": 3.29, "segregation_on_the_coarser_mesh_eV": -0.007}}, {"height_ang": -5.66, "segregation_energy_eV": {"r2SCAN": 0.036}, "r2SCAN": {"without_the_guest": {"neighbours_ang": "2 Mo at 2.723, 6 Mo at 2.729, 2 Mo at 3.146, 4 Mo at 3.152", "bader_charge_e": 0.0}, "neighbours_ang": "8 Mo at 2.744, 4 Mo at 3.110, 2 Mo at 3.121", "move_off_the_site_ang": 0.01, "bader_charge_e": 0.25, "moment_muB": 3.33, "segregation_on_the_coarser_mesh_eV": 0.029}}, {"height_ang": -7.89, "segregation_energy_eV": {"r2SCAN": 0.004}, "r2SCAN": {"without_the_guest": {"neighbours_ang": "8 Mo at 2.729, 6 Mo at 3.151", "bader_charge_e": 0.0}, "neighbours_ang": "7 Mo at 2.745, 1 Mo at 2.748, 4 Mo at 3.114, 2 Mo at 3.120", "move_off_the_site_ang": 0.0, "bader_charge_e": 0.26, "moment_muB": 3.34, "segregation_on_the_coarser_mesh_eV": -0.003}}, {"height_ang": -10.11, "role": "the reference", "stands_at_eV": 0.0, "r2SCAN": {"without_the_guest": {"neighbours_ang": "8 Mo at 2.729, 6 Mo at 3.151", "bader_charge_e": 0.0}, "neighbours_ang": "8 Mo at 2.745, 4 Mo at 3.114, 2 Mo at 3.120", "move_off_the_site_ang": 0.0, "bader_charge_e": 0.26, "moment_muB": 3.34}}], "change_in_the_fault's_energy_for_each_percent_of_those_sites_mJ_per_m2": {"about": "It's an estimate for dilute guests spread at random, with no segregation. One part sums the energies on the 6 atomic planes of Mo nearest the fault, and is uncertain by about 0.7, from the reference alone. The other is from the fault's own stress, as each per cent changes the lattice by −0.037%, taken as alike along all axes.", "r2SCAN": -16.9, "its_parts": {"from_the_sites": -16.1, "from_the_lattice": -0.8}}, "relaxation_volume_at_the_reference_from_the_cell's_pressure_r2SCAN_ang3": -1.7, "clean_fault_r2SCAN": {"energy_mJ_per_m2": 1555, "expansion_along_the_normal_ang": 0.18, "volume_for_each_site_ang3": 15.77}, "perfect_crystal_r2SCAN": {"space_group": "Im-3m (229)", "unstrained_cell_to_which_the_indices_refer": {"a_ang": 3.151, "b_ang": 3.151, "c_ang": 3.151, "alpha": 90.0, "beta": 90.0, "gamma": 90.0}, "bulk_modulus_at_fixed_shape_and_sites_GPa": 272}, "structures_r2SCAN": {"about": "The atoms are those nearest the guest, in Å from it, with z along the fault's normal.", "cell_ang": [[7.277, -5.145, 0.0], [1.819, 10.291, 0.0], [0.455, -1.286, 22.457]], "at_a_height_of_-1.21_ang": ["Mn 0.000 0.000 0.000", "Mo 0.910 1.299 -2.189", "Mo -0.917 -1.297 -2.189", "Mo 2.737 -0.001 0.060", "Mo -2.742 0.002 0.061", "Mo 1.355 -0.018 2.406", "Mo 0.930 -2.604 0.044", "Mo -1.364 0.024 2.407", "Mo -0.936 2.602 0.046", "Mo 1.795 -1.269 -2.161", "Mo -1.800 1.271 -2.160", "Mo 1.779 2.535 0.038", "Mo -1.786 -2.532 0.039", "Mo -0.471 -2.587 2.477", "Mo 0.465 2.591 2.478", "Mo 2.269 -2.550 2.457", "Mo -2.274 2.553 2.460", "Mo -0.002 0.001 -4.406", "Mo 3.637 1.285 -2.178", "Mo 0.003 -3.860 -2.178", "Mo -0.009 3.862 -2.178", "Mo -3.643 -1.283 -2.179", "Mo 3.636 -2.569 0.022", "Mo 3.182 2.567 2.458", "Mo -3.186 -2.570 2.460", "Mo 4.097 0.006 2.474", "Mo 0.450 -1.279 4.670", "Mo -0.455 1.280 4.670"], "at_the_reference": ["Mn 0.000 0.000 0.000", "Mo 0.916 1.295 -2.239", "Mo 0.916 1.294 2.240", "Mo -0.918 2.587 0.003", "Mo 0.917 -2.588 0.002", "Mo -0.918 -1.297 -2.238", "Mo -0.917 -1.295 2.241", "Mo 2.746 -0.003 0.001", "Mo -2.748 0.001 0.002", "Mo -1.798 1.271 -2.200", "Mo 1.798 -1.272 -2.200", "Mo -1.798 1.271 2.203", "Mo 1.797 -1.273 2.203", "Mo 1.801 2.547 0.002", "Mo -1.802 -2.549 0.002", "Mo 0.000 -0.001 -4.451", "Mo -0.003 3.859 -2.223", "Mo 3.639 1.284 -2.225", "Mo -3.640 -1.285 -2.224", "Mo 0.002 -3.861 -2.224", "Mo 3.640 1.283 2.227", "Mo -0.003 3.860 2.227", "Mo 3.638 -2.573 0.003", "Mo -0.001 -0.001 4.457", "Mo 0.002 -3.861 2.226", "Mo -3.641 -1.285 2.227"]}, "notes_on_the_results": {"doubts": ["r²SCAN in VASP gave no result, as its run crashed, or ran out of time or memory.", "In PBEsol the largest moments at the main sites are 2.29, 2.46 and 2.11 μB, unlike r²SCAN's, so its energies are of another magnetic state."]}, "run_times": ["r²SCAN relaxation of the perfect crystal, in our DFT code (1 atoms): 13 s on 8 vCPUs (AMD EPYC).", "r²SCAN single points of the perfect crystal, in our DFT code (10 atoms): 82 s on 8 vCPUs (AMD EPYC).", "r²SCAN relaxations and single points along a slip, in our DFT code (10 atoms): 1,217 s on 16 vCPUs (AMD EPYC).", "a search of a guest's sites and forms on the learned potential PET-MAD (120 atoms): 37 s on 16 vCPUs (AMD EPYC).", "r²SCAN runs of the wide cell without a guest, in our DFT code, 2 runs (120 atoms): 444 to 1,211 s each on 16 vCPUs (AMD EPYC).", "r²SCAN relaxation and single point of a guest at one site, in our DFT code, 5 runs (120 atoms): 1,281 to 3,474 s each on 32 vCPUs (AMD EPYC, Intel Xeon).", "PBEsol search for the perfect crystal's volume, in our DFT code (1 atoms): 5 s on 8 vCPUs (AMD EPYC).", "PBEsol single points on r²SCAN's structures, in our DFT code, 3 runs (120 atoms): 553 to 1,311 s each on 32 vCPUs (AMD EPYC, Intel Xeon).", "RPBE search for the perfect crystal's volume, in our DFT code (1 atoms): 6 s on 8 vCPUs (AMD EPYC).", "RPBE single points on r²SCAN's structures, in our DFT code, 3 runs (120 atoms): 608 to 693 s each on 32 vCPUs (AMD EPYC, Intel Xeon)."]}